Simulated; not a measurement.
{"series": "Local modes of P on a site of Ge paired with another defect, in germanium", "what_changes": "the partner, with the pair's charge", "about": "These values are gathered from the members' own records, and the series may have further members that aren't given here. A pair of members is compared in the methods that have both. The methods disagree on it if two put it in opposite orders, each by more than any stated margin, and it's otherwise too close to tell if one is within that margin. Signs are counted likewise. A percentage is null where the mean size is within the margin. Agreement between methods doesn't show that they're right.", "quantities": [{"quantity": "the harmonic wavenumber of the highest local vibrational mode of the defect's light atoms and their neighbours, in cm⁻¹", "methods_and_checks": ["Plane-wave PAW DFT in VASP, by finite displacements, in cells of 64 to 224 sites. Each method relaxes the defect itself, on one fixed lattice. A mode counts as local only outside the host's phonon bands, so a defect with none may still vibrate faster than one whose mode lies in a gap between them. Another method's value is for the mode that is highest in r²SCAN, though it may not be that method's own highest. It's r²SCAN's value times their ratio, which may be from a smaller cell or fewer k-points. A small v is a vacancy. For modes of heavier atoms, r²SCAN passed a check against 45 measured lines in semiconductors, with none in an oxide. It found no mode for one. Its harmonic values of the rest were 2.0% off on average and 9% at worst, and its changes between defects in one host were 8% off, with the right sign in 269 of the 270 that were over 3%. HSE06 was about 2% off, and PBEsol and RPBE 3 to 4% too low."], "members": [{"member": "P_Ge–v_Ge(-3)", "note": "In r²SCAN it lies 11% above the host's phonon bands. The light atom with the largest share is P (72%), which is nearest to Ge at 2.39 Å and Ge at 2.39 Å.", "r²SCAN": 330.0, "HSE06": 336.0, "PBEsol": 315.0, "RPBE": 323.0}, {"member": "P_Ge–F_i(0)", "note": "In r²SCAN it lies 14% above the host's phonon bands. The light atom with the largest share is P (76%), which is nearest to Ge at 2.41 Å and Ge at 2.41 Å.", "r²SCAN": 338.0, "HSE06": 343.0, "PBEsol": 325.0, "RPBE": 334.0}, {"member": "Al_Ge–P_Ge(0)", "note": "In r²SCAN it lies 34% above the host's phonon bands. The light atom with the largest share is P (48%), which is nearest to Ge at 2.41 Å and Ge at 2.41 Å.", "r²SCAN": 397.0, "HSE06": 402.0, "PBEsol": 392.0, "RPBE": 406.0}, {"member": "P_Ge–P_Ge(0)", "note": "In r²SCAN it lies 20% above the host's phonon bands. The light atom with the largest share is P (41%), which is nearest to Ge at 2.35 Å and Ge at 2.35 Å. A small gap between its levels may soften it. It's sensitive to the cell's size.", "r²SCAN": 356.0}, {"member": "P_Ge–S_Ge(+1)", "note": "In r²SCAN it lies 20% above the host's phonon bands. The light atom with the largest share is P (74%), which is nearest to Ge at 2.35 Å and Ge at 2.35 Å.", "r²SCAN": 357.0, "HSE06": 364.0, "PBEsol": 341.0, "RPBE": 351.0}, {"member": "Ga_Ge–P_Ge(0)", "note": "In r²SCAN it lies 14% above the host's phonon bands. The light atom with the largest share is P (78%), which is nearest to Ge at 2.41 Å and Ge at 2.41 Å.", "r²SCAN": 339.0, "HSE06": 349.0, "PBEsol": 331.0, "RPBE": 341.0}, {"member": "As_Ge–P_Ge(0)", "note": "In r²SCAN it lies 30% above the host's phonon bands. The light atom with the largest share is P (78%), which is nearest to Ge at 2.33 Å and Ge at 2.33 Å.", "r²SCAN": 387.0, "HSE06": 392.0, "PBEsol": 370.0, "RPBE": 377.0}, {"member": "In_Ge–P_Ge(0)", "note": "In r²SCAN it lies 17% above the host's phonon bands. The light atom with the largest share is P (78%), which is nearest to Ge at 2.39 Å and Ge at 2.39 Å.", "r²SCAN": 346.0, "HSE06": 356.0, "PBEsol": 339.0, "RPBE": 347.0}, {"member": "P_Ge–Sn_Ge(+1)", "note": "In r²SCAN it lies 15% above the host's phonon bands. The light atom with the largest share is P (78%), which is nearest to Ge at 2.41 Å and Ge at 2.41 Å.", "r²SCAN": 340.0, "HSE06": 353.0, "PBEsol": 335.0, "RPBE": 345.0}, {"member": "P_Ge–Sb_Ge(0)", "note": "In r²SCAN it lies 27% above the host's phonon bands. The light atom with the largest share is P (76%), which is nearest to Ge at 2.35 Å and Ge at 2.35 Å.", "r²SCAN": 376.0, "HSE06": 384.0, "PBEsol": 359.0, "RPBE": 365.0}, {"member": "Bi_Ge–P_Ge(0)", "note": "In r²SCAN it lies 25% above the host's phonon bands. The light atom with the largest share is P (76%), which is nearest to Ge at 2.35 Å and Ge at 2.35 Å.", "r²SCAN": 370.0, "HSE06": 380.0, "PBEsol": 355.0, "RPBE": 362.0}], "agreement": {"margin": 10.0, "all methods": {"on_each_member's_sign": {"agree": 10, "disagree": 0}, "on_each_pair's_order": {"agree": 30, "disagree": 0, "too_close_to_tell": 15}}, "HSE06 against r²SCAN": {"on_each_member's_sign": {"agree": 10, "disagree": 0}, "on_each_pair's_order": {"agree": 32, "disagree": 0, "too_close_to_tell": 13}, "mean_difference": 7.9, "mean_absolute_difference_as_percent_of_the_mean_size": 2.2, "mean_absolute_difference_in_changes_between_members_as_percent_of_their_mean_size": 11.8}, "PBEsol against r²SCAN": {"on_each_member's_sign": {"agree": 10, "disagree": 0}, "on_each_pair's_order": {"agree": 31, "disagree": 0, "too_close_to_tell": 14}, "mean_difference": -11.8, "mean_absolute_difference_as_percent_of_the_mean_size": 3.3, "mean_absolute_difference_in_changes_between_members_as_percent_of_their_mean_size": 21.1}, "RPBE against r²SCAN": {"on_each_member's_sign": {"agree": 10, "disagree": 0}, "on_each_pair's_order": {"agree": 31, "disagree": 0, "too_close_to_tell": 14}, "mean_difference": -2.9, "mean_absolute_difference_as_percent_of_the_mean_size": 1.8, "mean_absolute_difference_in_changes_between_members_as_percent_of_their_mean_size": 29.3}}}]}